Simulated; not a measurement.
{"series": "added HBr (7/3 for each (1×1) cell), on bare (-111) faces of the class: oxide", "what_changes": "the material, and with it the slab's cell and thickness", "about": "These values are gathered from the members' own records, and the series may have further members that aren't given here. A pair of members is compared in the methods that have both. The methods disagree on it if two put it in opposite orders, each by more than any stated margin, and it's otherwise too close to tell if one is within that margin. Signs are counted likewise. A percentage is null where the mean size is within the margin. Agreement between methods doesn't show that they're right.", "quantities": [{"quantity": "the mean energy of HBr(g) → HBr(surface, split or whole), in eV", "methods_and_checks": ["r²SCAN+rVV10, on the lowest structures that a search on learned potentials and DFT's relaxations found. A mean or a change counts from the starting surface. RPBE, rev-vdW-DF2 and HSE06 are single points on the r²SCAN+rVV10 structures and lattice, and of those only rev-vdW-DF2 has dispersion. The cell keeps the untreated lattice, so a modified layer can be strained. Energies have no zero-point, thermal or spin–orbit terms, and none is a barrier. These values haven't been checked against measurements."], "members": [{"member": "bare monoclinic HfO₂(-111), at 5.3 per nm²", "note": "Back bonds broken in the cell: 4. Added atoms that lie beneath a neighbour, other than H on N, O or a halogen: 0. Still whole: 0 of the 7 HBr. New bonds among the surface's own atoms: 2 Hf–O. Formed, and still on the surface: 2 H₂O (2 bonded to an atom of the surface).", "r²SCAN+rVV10": -1.78, "RPBE": -0.82, "rev-vdW-DF2": -1.5, "HSE06": -1.41}, {"member": "bare monoclinic ZrO₂(-111), at 5.3 per nm²", "note": "Back bonds broken in the cell: 4. Added atoms that lie beneath a neighbour, other than H on N, O or a halogen: 0. Still whole: 0 of the 7 HBr. New bonds among the surface's own atoms: 2 Zr–O. Formed, and still on the surface: 2 H₂O (2 bonded to an atom of the surface).", "r²SCAN+rVV10": -1.75, "RPBE": -0.83, "rev-vdW-DF2": -1.51, "HSE06": -1.41}], "agreement": {"margin": 0.03, "all methods": {"on_each_member's_sign": {"agree": 2, "disagree": 0}, "on_each_pair's_order": {"agree": 0, "disagree": 0, "too_close_to_tell": 1}}, "RPBE against r²SCAN+rVV10": {"on_each_member's_sign": {"agree": 2, "disagree": 0}, "on_each_pair's_order": {"agree": 0, "disagree": 0, "too_close_to_tell": 1}, "mean_difference": 0.94, "mean_absolute_difference_as_percent_of_the_mean_size": 53.3, "mean_absolute_difference_in_changes_between_members_as_percent_of_their_mean_size": 133.3}, "rev-vdW-DF2 against r²SCAN+rVV10": {"on_each_member's_sign": {"agree": 2, "disagree": 0}, "on_each_pair's_order": {"agree": 0, "disagree": 0, "too_close_to_tell": 1}, "mean_difference": 0.26, "mean_absolute_difference_as_percent_of_the_mean_size": 14.7, "mean_absolute_difference_in_changes_between_members_as_percent_of_their_mean_size": 133.3}, "HSE06 against r²SCAN+rVV10": {"on_each_member's_sign": {"agree": 2, "disagree": 0}, "on_each_pair's_order": {"agree": 0, "disagree": 0, "too_close_to_tell": 1}, "mean_difference": 0.355, "mean_absolute_difference_as_percent_of_the_mean_size": 20.1, "mean_absolute_difference_in_changes_between_members_as_percent_of_their_mean_size": 100.0}}}, {"quantity": "the rise of the vacuum level over the slab's inside, in eV", "methods_and_checks": ["r²SCAN+rVV10, on the lowest structures that a search on learned potentials and DFT's relaxations found. A mean or a change counts from the starting surface. RPBE, rev-vdW-DF2 and HSE06 are single points on the r²SCAN+rVV10 structures and lattice, and of those only rev-vdW-DF2 has dispersion. The cell keeps the untreated lattice, so a modified layer can be strained. Energies have no zero-point, thermal or spin–orbit terms, and none is a barrier. These values haven't been checked against measurements. A rebuilt layer's shift of levels depends on the structure that its search ended in, which all the methods share. In 76 such layers a second search moved it by a mean 22% (0.24 eV) in r²SCAN+rVV10, and by up to 2 eV, with a change of sign. It moved 78 plain overlayers' shifts by a mean 4%, and seven of those by 0.05 to 0.5 eV."], "members": [{"member": "bare monoclinic HfO₂(-111), at 5.3 per nm²", "r²SCAN+rVV10": 1.07, "RPBE": 1.08, "rev-vdW-DF2": 0.93, "HSE06": 1.12}, {"member": "bare monoclinic ZrO₂(-111), at 5.3 per nm²", "r²SCAN+rVV10": 1.24, "RPBE": 1.23, "rev-vdW-DF2": 1.08, "HSE06": 1.26}], "agreement": {"margin": 0.03, "all methods": {"on_each_member's_sign": {"agree": 2, "disagree": 0}, "on_each_pair's_order": {"agree": 1, "disagree": 0}}, "RPBE against r²SCAN+rVV10": {"on_each_member's_sign": {"agree": 2, "disagree": 0}, "on_each_pair's_order": {"agree": 1, "disagree": 0}, "mean_difference": 0.0, "mean_absolute_difference_as_percent_of_the_mean_size": 0.9, "mean_absolute_difference_in_changes_between_members_as_percent_of_their_mean_size": 11.8}, "rev-vdW-DF2 against r²SCAN+rVV10": {"on_each_member's_sign": {"agree": 2, "disagree": 0}, "on_each_pair's_order": {"agree": 1, "disagree": 0}, "mean_difference": -0.15, "mean_absolute_difference_as_percent_of_the_mean_size": 13.0, "mean_absolute_difference_in_changes_between_members_as_percent_of_their_mean_size": 11.8}, "HSE06 against r²SCAN+rVV10": {"on_each_member's_sign": {"agree": 2, "disagree": 0}, "on_each_pair's_order": {"agree": 1, "disagree": 0}, "mean_difference": 0.035, "mean_absolute_difference_as_percent_of_the_mean_size": 3.0, "mean_absolute_difference_in_changes_between_members_as_percent_of_their_mean_size": 17.6}}}]}